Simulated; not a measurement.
{"title": "Diffusion of S through PtAl₂, as an interstitial", "series": ["Light impurities in PtAl₂, between the sites", "S in intermetallic compounds, between the sites"], "method": "Plane-wave PAW DFT in VASP 6.6.1, in a neutral periodic cell of the ideal crystal, of fixed size, with no spin–orbit coupling. The supercells have no spin, though PBEsol tested the guest's main structures for a moment. The learned potentials PET-OMat-S 1.0 and PET-MAD-S 1.6 proposed structures and shaped the optimiser's steps, and give none of the values. r²SCAN relaxed them with quicker settings: a coarse 2×2×2 k-mesh, a smearing of 0.2 eV, a cutoff of 400 eV, and softer PAW datasets, some with fewer semicore shells. Those also gave the guest's force constants, by central differences with the host held still. Its final energies are single points at 500 eV, with the recommended or harder datasets, on a 5×5×5 mesh in the coarse mesh's density (Harris's energy), extrapolated from a smearing of 0.1 eV to none. For those each structure was given any symmetry that it had within 0.1 Å, and stretched to those datasets' lattice, which was relaxed at 800 eV. r²SCAN+rVV10, PBEsol and RPBE gave single points at those structures on the coarse mesh, stretched to each one's own lattice (for r²SCAN+rVV10 only to first order, by the pressure), and take r²SCAN's correction for the mesh and its force constants. Each relaxed its own gases and elements.", "search": "Between them the potentials found 20 forms and tried 141 paths. r²SCAN's runs on those that could matter numbered 34 for single points, 6 for relaxations and 15 for searches for saddles. Each new saddle that converged was followed down to its ends. Twenty random cases were searched again, harder and from another seed but with the same potentials. They gave no path that was over 0.02 eV (1%) lower. The guest may push out a host atom that stays near, but the crystal has no other defect. In a real film, grain boundaries are often much faster than the lattice.", "definitions": "A migration barrier is the highest saddle of the lowest path found on which the guest can travel without end in those directions, over its lowest form. Directions are on the conventional cell's three axes. The diffusivity is a lone interstitial's, from harmonic transition-state theory for each hop found, summed over the crystal's network of them. It counts only the guest's own vibrations, and leaves out the host's, tunnelling, recrossing, expansion, melting and changes of phase. The theory fails where a barrier is under a few kT, and an error of 0.1 eV is 0.75 decades at 400 °C. The activation energy and D₀ are those of the tangent to ln D against 1/kT. The permeability is the interstitials' steady flux times a film's thickness, with 1 bar of each named gas on one side and no guest on the other. It assumes a dilute solution, surfaces in equilibrium with the gases, and that no compound of the guest forms, so under a reactive gas it's only a coefficient, to be scaled down to the guest's real activity. A relaxation volume is the defect's swelling of the crystal at a fixed shape: the rise in the cell's pressure times its volume, over the bulk modulus for an even scaling of the perfect crystal. A free crystal's can differ much where the crystal is anisotropic or its atoms shift under pressure, and a small one even in sign. The strain energy is roughly what the even swelling would release, and hasn't been taken off.", "known_errors": "We found no sound measurement for this sort of guest and host, so these values are unchecked. In tests, a still finer mesh moved barriers by up to 0.04 eV (3%) in eight cases, harder datasets at 600 eV by up to 0.01 eV (1%) in six, and a self-consistent density by as much in five. The fine mesh's own correction can be 0.2 eV (about 10%), so the path that the coarse one chose may not be quite the lowest. The cell's size wasn't tested. Relaxation volumes come from the coarse mesh, and were up to 12% off for five interstitials, and probably about 20% for copper's vacancy, though one doubtful test gave 50%. A hop that seemed to lie well under the highest had only one single point, which can miss its top.", "doubts": ["Some of these results are doubtful; see the notes after them."], "host": {"name": "PtAl₂", "structure": "fluorite", "space_group": "Fm-3m (225)", "r²SCAN lattice constants, Å": [5.902, 5.902, 5.902], "r²SCAN bulk modulus, under a uniform stretch with no relaxation, GPa": 143, "supercell": "96 sites, about 12 Å or more from their images", "formation energy, eV per atom": {"r²SCAN": -0.98, "r²SCAN+rVV10": -0.95, "PBEsol": -0.87, "RPBE": -0.89}, "r²SCAN mean Bader charges, e": {"Pt": -3.83, "Al": 1.91}}, "traps": "In r²SCAN, the Al vacancy binds this guest by 0.70 eV. In r²SCAN, the Pt vacancy binds this guest by 2.45 eV. Such traps lower the effective diffusivity, but not the steady permeation by interstitials.", "values": {"migration barrier in all three dimensions, eV": {"static": {"r²SCAN": 2.29, "r²SCAN+rVV10": 2.38, "PBEsol": 2.33, "RPBE": 1.96}, "with zero-point energies": {"r²SCAN": 2.3, "r²SCAN+rVV10": 2.39, "PBEsol": 2.34, "RPBE": 1.97}}, "agreement": "r²SCAN, r²SCAN+rVV10, PBEsol and RPBE put the lowest static barrier from 1.96 to 2.38 eV, a spread of 18% of r²SCAN's value.", "diffusivity": {"log₁₀ D, with D in m²/s": {"100 °C": {"r²SCAN": -37.9, "r²SCAN+rVV10": -39.1, "PBEsol": -38.3, "RPBE": -33.3}, "400 °C": {"r²SCAN": -24.2, "r²SCAN+rVV10": -24.8, "PBEsol": -24.3, "RPBE": -21.5}, "800 °C": {"r²SCAN": -17.8, "r²SCAN+rVV10": -18.2, "PBEsol": -17.9, "RPBE": -16.2}}, "activation energy at 400 °C, eV": {"r²SCAN": 2.27, "r²SCAN+rVV10": 2.36, "PBEsol": 2.32, "RPBE": 1.94}, "log₁₀ D₀ at 400 °C, with D₀ in m²/s": {"r²SCAN": -7.2, "r²SCAN+rVV10": -7.1, "PBEsol": -7.0, "RPBE": -7.0}}, "log₁₀ of the permeability, in atoms m⁻¹ s⁻¹": {"under S₂": {"100 °C": {"r²SCAN": -2.9, "r²SCAN+rVV10": -1.1, "PBEsol": 1.5, "RPBE": -4.1}, "400 °C": {"r²SCAN": 6.3, "r²SCAN+rVV10": 7.3, "PBEsol": 8.8, "RPBE": 5.6}, "800 °C": {"r²SCAN": 10.6, "r²SCAN+rVV10": 11.2, "PBEsol": 12.2, "RPBE": 10.2}}, "under H₂S and H₂": {"100 °C": {"r²SCAN": -10.8, "r²SCAN+rVV10": -8.9, "PBEsol": -8.5, "RPBE": -11.5}, "400 °C": {"r²SCAN": 2.9, "r²SCAN+rVV10": 4.0, "PBEsol": 4.3, "RPBE": 2.6}, "800 °C": {"r²SCAN": 9.4, "r²SCAN+rVV10": 10.1, "PBEsol": 10.3, "RPBE": 9.2}}}}, "the lowest form, in r²SCAN": {"form": "The guest is on a site of Pt, 0.46 Å from its centre. An atom of Pt (3.4 Å from the guest) lies off the sites, or shares one.", "guest's nearest atoms' distances, Å": {"Al": [2.47, 2.47, 2.47, 2.47, 2.98, 2.98, 2.98, 2.98]}, "guest's Bader charge, e": -1.84, "guest's Bader volume, Å³": 26.8, "quanta of the guest's vibrations, meV": [22, 22, 26], "relaxation volume, Å³": 10.6, "strain energy of the fixed cell, eV": 0.03, "atoms around the guest (x y z from it, Å)": "Al -1.15 1.55 1.55; Al -1.15 -1.55 1.55; Al -1.15 1.55 -1.55; Al -1.15 -1.55 -1.55; Al 1.99 1.57 1.57; Al 1.99 -1.57 1.57; Al 1.99 1.57 -1.57; Al 1.99 -1.57 -1.57; Pt 3.43 0.00 0.00"}, "the highest saddle for travel in all three dimensions, in r²SCAN": {"on a hop in which": "an atom of Pt moves 4.2 Å", "form": "The guest lies 1.16 Å from the nearest site, which is one of Pt. Site with no atom of its own within 0.7 Å: Pt (1.2 Å from the guest). An atom of Pt (2.2 Å from the guest) lies off the sites, or shares one.", "guest's nearest atoms' distances, Å": {"Pt": [2.24], "Al": [2.25, 2.25, 2.86, 2.86, 2.86, 2.86]}, "guest's Bader charge, e": -1.36, "guest's Bader volume, Å³": 22.5, "quanta of the guest's vibrations across the path, meV": [38, 49], "relaxation volume, Å³": 21.1, "strain energy of the fixed cell, eV": 0.12, "atoms around the guest (x y z from it, Å)": "Pt 0.00 1.58 -1.58; Al -1.79 -0.97 0.97; Al 1.79 -0.97 0.97; Al -1.53 2.34 0.63; Al 1.53 2.34 0.63; Al -1.53 -0.63 -2.34; Al 1.53 -0.63 -2.34; Pt 0.00 -2.25 2.25"}, "path": {"about": "These hops can be repeated without end, with any steps between forms that differ by under 0.35 Å, which are taken to have no barrier and aren't listed. Energies here are r²SCAN's with the quicker settings, which can be 0.1 eV or more off, over form A, which is the lowest. A form with no energy wasn't fully relaxed in DFT, and its shape may be a learned potential's.", "forms": {"A": {"energy, eV": 0.0, "form": "The guest is on a site of Pt, 0.46 Å from its centre. An atom of Pt (3.4 Å from the guest) lies off the sites, or shares one.", "guest's nearest atoms' distances, Å": {"Al": [2.47, 2.47, 2.47, 2.47, 2.98, 2.98, 2.98, 2.98]}}, "B": {"energy, eV": 2.29, "form": "The guest lies 1.76 Å from the nearest site, which is one of Al.", "guest's nearest atoms' distances, Å": {"Al": [2.24, 2.24, 2.68, 2.68], "Pt": [2.35, 2.66]}}, "C": {"energy, eV": 2.32, "form": "The guest lies 1.94 Å from the nearest site, which is one of Al.", "guest's nearest atoms' distances, Å": {"Al": [2.24, 2.24, 2.78, 2.78, 2.78, 2.78], "Pt": [2.47, 2.47]}}}, "hops": [{"from": "A", "to": "B", "in which": "an atom of Pt moves 2.73 Å and the guest moves 1.61 Å", "top, eV": 2.35}, {"from": "B", "to": "C", "in which": "an atom of Al moves 0.45 Å, an atom of Al moves 0.45 Å and the guest moves 0.43 Å", "top, eV": 2.32}, {"from": "C", "to": "B", "in which": "an atom of Al moves 0.45 Å, an atom of Al moves 0.45 Å and the guest moves 0.43 Å", "top, eV": 2.32}, {"from": "B", "to": "A", "in which": "an atom of Pt moves 2.73 Å and the guest moves 1.61 Å", "top, eV": 2.35}, {"from": "A", "to": "A", "in which": "an atom of Pt moves 4.2 Å", "top, eV": 2.38}]}, "notes_on_the_results": {"doubts": ["In the lowest interstitial at least one of the host's atoms has left its own site, which may take a high barrier. The values assume that such an atom stays near, though it may go off altogether and leave the guest with a vacancy. By the quicker settings, the guest in the undisturbed crystal lies about 2.3 eV higher, and would have a higher solution energy, a stronger binding to vacancies and perhaps a lower barrier, by up to that much."]}, "run_times": ["a perfect crystal, relaxed in r²SCAN in VASP, 4 runs (1 to 3 atoms): 50 to 246 s each on 32 vCPUs (AMD EPYC).", "a perfect crystal, relaxed in PBEsol in VASP, 3 runs (1 to 3 atoms): 27 to 56 s each on 32 vCPUs (AMD EPYC).", "a perfect crystal, relaxed in RPBE in VASP, 3 runs (1 to 3 atoms): 27 to 145 s each on 32 vCPUs (AMD EPYC).", "a perfect crystal, relaxed in r²SCAN+rVV10 in VASP, 3 runs (1 to 3 atoms): 52 to 120 s each on 32 vCPUs (AMD EPYC).", "a reference gas, relaxed in r²SCAN in VASP, with its vibrations, 3 runs (2 to 3 atoms): 197 to 384 s each on 16 vCPUs (AMD EPYC).", "a reference gas, relaxed in PBEsol in VASP, with its vibrations, 3 runs (2 to 3 atoms): 159 to 232 s each on 16 vCPUs (AMD EPYC).", "a reference gas, relaxed in RPBE in VASP, with its vibrations, 3 runs (2 to 3 atoms): 90 to 222 s each on 16 vCPUs (AMD EPYC, Intel Xeon).", "a reference gas, relaxed in r²SCAN+rVV10 in VASP, with its vibrations, 3 runs (2 to 3 atoms): 550 to 1,131 s each on 16 vCPUs (AMD EPYC, Intel Xeon).", "single points in r²SCAN and r²SCAN+rVV10 in VASP, with Bader charges by critic2, and r²SCAN's levels on the fine mesh, 6 runs (96 to 97 atoms): 1,518 to 2,592 s each on 32 vCPUs (AMD EPYC, Intel Xeon).", "a PBEsol single point in VASP, on the coarse mesh, 6 runs (96 to 97 atoms): 264 to 1,127 s each on 16 vCPUs (AMD EPYC).", "a RPBE single point in VASP, on the coarse mesh, 6 runs (96 to 97 atoms): 304 to 502 s each on 16 vCPUs (AMD EPYC, Intel Xeon).", "a search for forms and paths with the learned potential PET-OMat-S 1.0, which only proposes structures (97 atoms): 816 s on 8 vCPUs (Intel Xeon).", "a search for forms and paths with the learned potential PET-MAD-S 1.6, which only proposes structures (97 atoms): 1,116 s on 8 vCPUs (Intel Xeon).", "the choice of the next runs, with any further paths from the learned potential PET-OMat-S 1.0, 14 runs: 2 to 110 s each on 4 vCPUs (AMD EPYC).", "a r²SCAN single point in VASP, to screen a proposed structure, 34 runs (97 atoms): 186 to 489 s each on 16 vCPUs (AMD EPYC, Intel Xeon).", "a r²SCAN relaxation in VASP, with the guest's force constants, 6 runs (97 atoms): 936 to 4,858 s each on 32 vCPUs (AMD EPYC, Intel Xeon).", "a r²SCAN search for a saddle in VASP, with the guest's force constants and a descent to its ends, 11 runs (97 atoms): 348 to 3,543 s each on 32 vCPUs (AMD EPYC, Intel Xeon).", "a r²SCAN search for a saddle in VASP, from an elastic band, with the guest's force constants and a descent to its ends, 4 runs (97 atoms): 2,210 to 13,238 s each on 32 vCPUs (AMD EPYC, Intel Xeon).", "PBEsol single points in VASP, with and without spin, 2 runs (97 atoms): 693 to 823 s each on 16 vCPUs (AMD EPYC)."]}